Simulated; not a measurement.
{"formula": "LaGaOS2", "space_group": "Pca2_1", "property": "lattice thermal conductivity", "of": {"temperature_K": 600}, "method": {"name": "the phonons' Boltzmann equation with three-phonon, four-phonon and isotope scattering, and wave-like tunnelling between branches, on forces from r²SCAN", "program": "The DFT code, phono3py 4.13 and FourPhonon 1.3, with our own scripts for the force constants", "known_error": "In our test of r²SCAN near 300 K on 44 crystals that are bonded in three dimensions, it lay typically 13% above single crystals' measured values and 50% above polycrystals', and one in ten was off by a factor of 2."}, "notes": ["The crystal is taken as perfectly ordered, and any mixing of its elements on one kind of site, as in a solid solution, would usually lower the conductivity, and greatly if their masses differ widely.", "The conductivity is a mean over directions, for the perfect lattice as it is at 0 K, whether or not that survives to this temperature.", "The force constants were fitted to the forces in 70 randomly displaced supercells, with Born charges found by perturbation theory with r²SCAN.", "The strongest bonds set the cubic forces' share, which says little of a loosely held atom.", "The carriers' medians are weighted by the heat that each mode carries, and that of the free path needn't be the product of the other two. These medians follow whichever modes still carry the heat, so more scattering can raise them.", "The carriers' speed along a direction is only its part that way, and the figures that name no direction are of the mean.", "Branches are counted from the lowest at each wavevector.", "The phonons' mesh has 315 wavevectors, and a listed mode's share of the heat is that of all its equivalent wavevectors together. The modes nearest Γ also stand for the longer waves that the mesh misses, so their shares, and those of the lowest frequencies, depend on the mesh.", "Tunnelling between branches is in the conductivity, and is left out of the shares of the heat and of the medians.", "An element's sites are numbered in the order in which the structure lists them.", "Wavevectors q are in the reciprocal axes of the conventional cell.", "The remaining notes are on the crystal's structure and ground state.", "The gap in r²SCAN is typically 20 to 30% too narrow, by our tests."], "caution": "The crystal's structure or ground state is in some doubt; see the notes after the results.", "structure": {"cell": {"a": 5.909, "b": 11.695, "c": 5.845}, "sites": [["La", "4a", 0.0011, 0.103, 0], ["Ga", "4a", 0.0758, 0.4009, 0.4155], ["O", "4a", 0.2495, 0.9991, 0.2479], ["S", "4a", 0.0091, 0.7745, 0.0024], ["S", "4a", 0.048, 0.4197, 0.0204]], "relaxed_in": "r²SCAN", "starting_structure": "a guess, made by putting other elements into another crystal's structure, and relaxing or resizing it with learned potentials"}, "values": {"conductivity_W_per_m_K": 2.5, "conductivity_by_axis_W_per_m_K": {"a": 2.7, "b": 1.5, "c": 3.4}, "isotopically_pure_conductivity_W_per_m_K": 2.5, "conductivity_in_100_nm_grains_W_per_m_K": 1.9, "conductivity_by_axis_within_one_100_nm_grain_W_per_m_K": {"a": 2.2, "b": 0.93, "c": 2.7}, "frequency_below_which_heat_is_carried_in_100_nm_grains_cm-1": {"50%": 61, "90%": 287}, "percent_of_heat_by_the_lowest_three_branches_in_100_nm_grains": 57, "lattice_thermal_diffusivity_mm2_per_s": 1.3, "isochoric_heat_capacity_MJ_per_m3_K": 1.98, "heat_carriers": {"median_free_path_nm": 19, "median_speed_km_per_s": 2.4, "median_lifetime_ps": 7.5, "percent_of_heat_capacity_that_carries_half_the_heat": 1.0}, "heat_carriers_along_the_best_direction": {"median_speed_km_per_s": 1.9, "median_lifetime_ps": 5.9, "percent_of_heat_capacity_that_carries_half_the_heat": 0.96}, "heat_carriers_along_the_worst_direction": {"median_speed_km_per_s": 1.8, "median_lifetime_ps": 22, "percent_of_heat_capacity_that_carries_half_the_heat": 0.1}, "frequency_below_which_heat_is_carried_cm-1": {"50%": 50, "90%": 166}, "percent_of_heat_by_frequency_cm-1": {"0 to 50": 50, "50 to 100": 33, "100 to 150": 6, "150 to 200": 1, "200 to 250": 0, "250 to 300": 2, "300 to 350": 4, "over 350": 3}, "percent_of_heat_by_branch": {"1": 23, "2": 24, "3": 20, "4": 5, "5": 5, "6": 2, "7 to 60": 21}, "modes_that_carry_the_most_heat": [{"branch": 3, "at": "q = (0, 1/5, 0)", "equivalent_wavevectors": 2, "frequency_cm-1": 24, "speed_km_per_s": 4.0, "lifetime_ps": 74, "percent_of_heat": 5.0}, {"branch": 3, "at": "q = (0, 0, 1/9)", "equivalent_wavevectors": 2, "frequency_cm-1": 34, "speed_km_per_s": 5.2, "lifetime_ps": 20, "percent_of_heat": 2.6}, {"branch": 2, "at": "q = (0, 0, 1/9)", "equivalent_wavevectors": 2, "frequency_cm-1": 17, "speed_km_per_s": 2.7, "lifetime_ps": 72, "percent_of_heat": 2.6}, {"branch": 1, "at": "q = (1/7, 0, 0)", "equivalent_wavevectors": 2, "frequency_cm-1": 22, "speed_km_per_s": 2.7, "lifetime_ps": 52, "percent_of_heat": 2.6}, {"branch": 3, "at": "q = (0, 1/5, 1/9)", "equivalent_wavevectors": 4, "frequency_cm-1": 40, "speed_km_per_s": 4.5, "lifetime_ps": 12, "percent_of_heat": 2.1}, {"branch": 1, "at": "q = (0, 1/5, 1/9)", "equivalent_wavevectors": 4, "frequency_cm-1": 23, "speed_km_per_s": 2.5, "lifetime_ps": 37, "percent_of_heat": 2.0}, {"branch": 3, "at": "q = (1/7, 0, 1/9)", "equivalent_wavevectors": 4, "frequency_cm-1": 47, "speed_km_per_s": 4.2, "lifetime_ps": 11, "percent_of_heat": 2.0}, {"branch": 1, "at": "q = (1/7, 1/5, 1/9)", "equivalent_wavevectors": 8, "frequency_cm-1": 29, "speed_km_per_s": 2.3, "lifetime_ps": 20, "percent_of_heat": 1.8}], "heat_capacity_weighted_anharmonic_linewidth_percent_of_frequency": 3.2, "cubic_forces_at_classical_thermal_displacements_percent_of_harmonic": 24, "four_phonon_percent_of_heat_carrying_phonons_scattering": 9, "tunnelling_percent_of_conductivity": 11}, "ground_state": {"method": "r²SCAN", "program": "dft", "energy_above_hull_meV_per_atom": 0, "magnetic_order": "none"}, "notes_on_the_results": {"notes": ["The conductivity would be 9% higher without four-phonon scattering, and 1% lower in the relaxation-time approximation.", "Our own correction for the longest sound waves, which phono3py's mesh samples poorly, gives 12% of the conductivity.", "The grains' walls are taken to scatter every phonon. The conductivity in grains includes 0.28 W/(m K) of tunnelling, which was calculated again with the walls' scattering added to the modes' widths. The values by axis within one grain include tunnelling.", "Tunnelling isn't calculated again for the mean values without four-phonon scattering and with one isotope of each element, but is held at 0.27 W/(m K).", "By the fitted force constants, the lowest optical mode at Γ is 53 cm⁻¹, moving the atoms mostly along a, with 40% of its kinetic energy on Ga, 38% on La and 19% on S (18% on S2); and the lowest mode of the waves that double the cell, at q = (0, 1/2, 0), is 32 cm⁻¹, moving the atoms mostly along c, with 83% of its kinetic energy on La. Under 40 cm⁻¹ the fit can be off by tens of cm⁻¹, and can hide a weak instability. A mode can be low because its atoms are heavy, so these shares needn't show which atom is held most loosely.", "A separate calculation of its harmonic spectrum, by frozen waves, found no imaginary mode at its own wavevectors.", "The remaining notes are on the crystal's structure and ground state.", "Learned potentials relaxed some other structures of this formula and put them higher, and DFT didn't calculate them, so one may still be lower."]}, "run_times": {"this_property": ["Drawing of randomly displaced supercells: 1 s on 4 vCPUs (AMD EPYC).", "r²SCAN single point, 52 runs: from 10 s (80 atoms, 2 k-points) to 31 s (100 atoms, 6 k-points) on 16 vCPUs (AMD EPYC), summing to 13 min.", "r²SCAN single point, 22 runs: from 13 s (60 atoms, 2 k-points) to 29 s (100 atoms, 1 k-point) on 4 vCPUs (AMD EPYC), summing to 7.9 min.", "r²SCAN DFPT permittivity and Born charges with their ground state (20 atoms, 48 k-points, further k-points of its own for the field's response): 35 s on 16 vCPUs (AMD EPYC).", "phono3py and FourPhonon, phonon Boltzmann transport with three-phonon scattering and randomly sampled four-phonon processes, after a fit of force constants to given forces (20 atoms, 315 three-phonon q-points): 6.5 min on 16 vCPUs (AMD EPYC).", "Together these used 6.0 vCPU-hours."]}}